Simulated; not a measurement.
{"series": "Adsorption of the radicals CH3, NH2, OH and F on Si(100)-(2×1), with one H on each dimer atom", "what_changes": "the element", "about": "These values are gathered from the members' own records, and the series may have further members that aren't given here. A pair of members is compared in the methods that have both. The methods disagree on it if two put it in opposite orders, each by more than any stated margin, and it's otherwise too close to tell if one is within that margin. Signs are counted likewise. A percentage is null where the mean size is within the margin. Agreement between methods doesn't show that they're right.", "quantities": [{"quantity": "adsorption energy, in eV", "methods_and_checks": ["Plane-wave PAW DFT, with one adsorbate in a periodic slab's cell. A learned potential proposed the poses, r²SCAN+rVV10 relaxed the best, and the other functionals took its lowest structure, which they relaxed again on metals and left as it was elsewhere, so another form may be lower in them. Each value is for the lowest structure found in which the adsorbate stays whole, counted from the clean slab and the free adsorbate, and is negative for binding. A member that reacted in every start, or in effect in its lowest structure, is missing. Reactions weren't searched for and no barrier was calculated, so a member with no remark on a lower product may be only metastable too. Members can also differ in their cell, as each one's coverage shows, and unlike surfaces in their slab's thickness and in how fully they're ended."], "members": [{"member": "CH3", "note": "0.8 per nm²; C bonded to the surface's Si at 1.88 Å, with 1 Si–Si bond of the slab opened; the search also met a lower product of a reaction, at -1.30 eV in r²SCAN+rVV10; its class is unchecked against measurements", "r²SCAN+rVV10": -1.03, "rev-vdW-DF2": -1.13, "RPBE-D3": -1.07, "HSE06-D3": -1.16, "ωB97M-V": -1.12}, {"member": "NH2", "note": "0.8 per nm²; N bonded to the surface's Si at 1.73 Å, with 1 Si–Si bond of the slab opened; the search also met a lower product of a reaction, at -2.10 eV in r²SCAN+rVV10; that product may have a partly filled band, so its energy may depend more than usual on the coverage; its class is unchecked against measurements; its own record has a doubt", "r²SCAN+rVV10": -1.69, "rev-vdW-DF2": -1.77, "RPBE-D3": -1.6, "HSE06-D3": -1.75, "ωB97M-V": -1.76}, {"member": "OH", "note": "0.8 per nm²; O bonded to the surface's Si at 1.67 Å, with 1 Si–Si bond of the slab opened; its class is unchecked against measurements", "r²SCAN+rVV10": -2.57, "rev-vdW-DF2": -2.64, "RPBE-D3": -2.42, "HSE06-D3": -2.49, "ωB97M-V": -2.54}, {"member": "F", "note": "0.8 per nm²; F bonded to the surface's Si at 1.62 Å, with 1 Si–Si bond of the slab opened; its class is unchecked against measurements", "r²SCAN+rVV10": -3.76, "rev-vdW-DF2": -3.86, "RPBE-D3": -3.59, "HSE06-D3": -3.57, "ωB97M-V": -3.64}], "agreement": {"margin": 0.05, "all methods": {"on_each_member's_sign": {"agree": 4, "disagree": 0}, "on_each_pair's_order": {"agree": 6, "disagree": 0}}, "rev-vdW-DF2 against r²SCAN+rVV10": {"on_each_member's_sign": {"agree": 4, "disagree": 0}, "on_each_pair's_order": {"agree": 6, "disagree": 0}, "mean_difference": -0.0875, "mean_absolute_difference_as_percent_of_the_mean_size": 3.9, "mean_absolute_difference_in_changes_between_members_as_percent_of_their_mean_size": 1.2}, "RPBE-D3 against r²SCAN+rVV10": {"on_each_member's_sign": {"agree": 4, "disagree": 0}, "on_each_pair's_order": {"agree": 6, "disagree": 0}, "mean_difference": 0.0925, "mean_absolute_difference_as_percent_of_the_mean_size": 5.0, "mean_absolute_difference_in_changes_between_members_as_percent_of_their_mean_size": 7.6}, "HSE06-D3 against r²SCAN+rVV10": {"on_each_member's_sign": {"agree": 4, "disagree": 0}, "on_each_pair's_order": {"agree": 6, "disagree": 0}, "mean_difference": 0.02, "mean_absolute_difference_as_percent_of_the_mean_size": 5.1, "mean_absolute_difference_in_changes_between_members_as_percent_of_their_mean_size": 12.1}, "ωB97M-V against r²SCAN+rVV10": {"on_each_member's_sign": {"agree": 4, "disagree": 0}, "on_each_pair's_order": {"agree": 6, "disagree": 0}, "mean_difference": -0.0025, "mean_absolute_difference_as_percent_of_the_mean_size": 3.4, "mean_absolute_difference_in_changes_between_members_as_percent_of_their_mean_size": 8.0}}}]}